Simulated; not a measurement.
{"formula": "CuInAl4Se8", "space_group": "C2", "property": "lattice thermal conductivity", "of": {"temperature_K": 600}, "method": {"name": "the phonons' Boltzmann equation with three-phonon, four-phonon and isotope scattering, and wave-like tunnelling between branches, on forces from r²SCAN", "program": "The DFT code, phono3py 4.13 and FourPhonon 1.3, with our own scripts for the force constants", "known_error": "In our test of r²SCAN near 300 K on 44 crystals that are bonded in three dimensions, it lay typically 13% above single crystals' measured values and 50% above polycrystals', and one in ten was off by a factor of 2."}, "notes": ["In and Al are ordered here on sites with like surroundings, over which a real sample may mix them at random. The conductivity is the ordered model's. Scattering by disorder is left out, so the disordered alloy's may be several times lower, above all where it mixes unlike masses.", "The conductivity is a mean over directions, for the perfect lattice as it is at 0 K, whether or not that survives to this temperature.", "The force constants were fitted to the forces in 142 randomly displaced supercells, with Born charges found by perturbation theory with r²SCAN.", "The strongest bonds set the cubic forces' share, which says little of a loosely held atom.", "The carriers' medians are weighted by the heat that each mode carries, and that of the free path needn't be the product of the other two. These medians follow whichever modes still carry the heat, so more scattering can raise them.", "Branches are counted from the lowest at each wavevector.", "The phonons' mesh has 490 wavevectors, and a listed mode's share of the heat is that of all its equivalent wavevectors together. The modes nearest Γ also stand for the longer waves that the mesh misses, so their shares, and those of the lowest frequencies, depend on the mesh. The four-phonon rates are sampled at random, so the lifetime and share of a mode that is scattered mostly that way can be far off.", "Tunnelling between branches is in the conductivity, and is left out of the shares of the heat and of the medians.", "An element's sites are numbered in the order in which the structure lists them.", "Wavevectors q are in the reciprocal axes of the conventional cell.", "The remaining notes are on the crystal's structure and ground state.", "r²SCAN puts Cu's and Ag's filled d levels too high, so such a compound's gap is typically 0.6 to 1.1 eV too narrow, and can close."], "values": {"conductivity_W_per_m_K": 2.5, "conductivity_by_axis_W_per_m_K": {"a": 2.3, "b": 2.6, "c": 2.4}, "isotopically_pure_conductivity_W_per_m_K": 2.5, "conductivity_in_100_nm_grains_W_per_m_K": 1.5, "conductivity_by_axis_within_one_100_nm_grain_W_per_m_K": {"a": 1.5, "b": 1.6, "c": 1.5}, "frequency_below_which_heat_is_carried_in_100_nm_grains_cm-1": {"50%": 40, "90%": 67}, "percent_of_heat_by_the_lowest_three_branches_in_100_nm_grains": 81, "lattice_thermal_diffusivity_mm2_per_s": 1.5, "isochoric_heat_capacity_MJ_per_m3_K": 1.63, "heat_carriers": {"median_free_path_nm": 58, "median_speed_km_per_s": 2.3, "median_lifetime_ps": 22, "percent_of_heat_capacity_that_carries_half_the_heat": 0.61}, "frequency_below_which_heat_is_carried_cm-1": {"50%": 33, "90%": 56}, "percent_of_heat_by_frequency_cm-1": {"0 to 20": 20, "20 to 30": 20, "30 to 40": 24, "40 to 50": 19, "50 to 60": 9, "60 to 70": 2, "70 to 80": 1, "80 to 90": 1, "over 90": 4}, "percent_of_heat_by_branch": {"1": 37, "2": 29, "3": 22, "4": 5, "5": 1, "6": 1, "7 to 42": 6}, "modes_that_carry_the_most_heat": [{"branch": 1, "at": "q = (0, 0, 1/7)", "equivalent_wavevectors": 2, "frequency_cm-1": 12, "speed_km_per_s": 2.0, "lifetime_ps": 150, "percent_of_heat": 2.4}, {"branch": 3, "at": "q = (0, 1/5, 0)", "equivalent_wavevectors": 2, "frequency_cm-1": 23, "speed_km_per_s": 3.6, "lifetime_ps": 43, "percent_of_heat": 2.2}, {"branch": 3, "at": "q = (0, 0, 1/7)", "equivalent_wavevectors": 2, "frequency_cm-1": 24, "speed_km_per_s": 3.9, "lifetime_ps": 37, "percent_of_heat": 2.2}, {"branch": 2, "at": "q = (0, 1/5, 1/7)", "equivalent_wavevectors": 4, "frequency_cm-1": 20, "speed_km_per_s": 2.3, "lifetime_ps": 62, "percent_of_heat": 2.1}, {"branch": 1, "at": "q = (0, 1/5, 0)", "equivalent_wavevectors": 2, "frequency_cm-1": 16, "speed_km_per_s": 2.7, "lifetime_ps": 71, "percent_of_heat": 2.1}, {"branch": 1, "at": "q = (1/7, 0, 0)", "equivalent_wavevectors": 2, "frequency_cm-1": 11, "speed_km_per_s": 1.9, "lifetime_ps": 150, "percent_of_heat": 2.1}, {"branch": 2, "at": "q = (1/7, 1/5, 0)", "equivalent_wavevectors": 4, "frequency_cm-1": 20, "speed_km_per_s": 2.4, "lifetime_ps": 55, "percent_of_heat": 2.1}, {"branch": 3, "at": "q = (0, 1/5, 1/7)", "equivalent_wavevectors": 4, "frequency_cm-1": 38, "speed_km_per_s": 4.0, "lifetime_ps": 19, "percent_of_heat": 2.1}], "heat_capacity_weighted_anharmonic_linewidth_percent_of_frequency": 3.2, "that_linewidth_without_four_phonon_scattering_percent": 2.1, "cubic_forces_at_classical_thermal_displacements_percent_of_harmonic": 26, "four_phonon_percent_of_heat_carrying_phonons_scattering": 17, "tunnelling_percent_of_conductivity": 6}, "structure": {"cell": {"a": 7.99, "b": 10.883, "c": 7.978, "beta": 90.19}, "sites": [["Cu", "2a", 0, 0, 0], ["In", "2b", 0, 0.5038, 0.5], ["Al", "2a", 0, 0.5122, 0], ["Al", "2b", 0, 0.9911, 0.5], ["Al", "4c", 0.2408, 0.7522, 0.2392], ["Se", "4c", 0.0049, 0.3655, 0.233], ["Se", "4c", 0.0053, 0.8722, 0.7486], ["Se", "4c", 0.2315, 0.139, 0.4965], ["Se", "4c", 0.2495, 0.6289, 0.9953]], "relaxed_in": "r²SCAN", "starting_structure": "a guess, made by putting other elements into another crystal's structure, and relaxing or resizing it with learned potentials"}, "ground_state": {"method": "r²SCAN", "program": "dft", "energy_above_hull_meV_per_atom": 0, "magnetic_order": "none"}, "notes_on_the_results": {"notes": ["The conductivity would be 21% higher without four-phonon scattering, and unchanged in the relaxation-time approximation.", "Our own correction for the longest sound waves, which phono3py's mesh samples poorly, gives 15% of the conductivity.", "The grains' walls are taken to scatter every phonon. The conductivity in grains includes 0.16 W/(m K) of tunnelling, which was calculated again with the walls' scattering added to the modes' widths. The values by axis within one grain include tunnelling.", "Tunnelling isn't calculated again for the mean values without four-phonon scattering and with one isotope of each element, but is held at 0.16 W/(m K).", "By the fitted force constants, the lowest optical mode at Γ is 50 cm⁻¹, with 57% of its kinetic energy on Se (21% on Se2 and 17% on Se1), 21% on In and 14% on Cu; and the lowest mode of the waves that double the cell, at q = (0, 0, 1/2), is 37 cm⁻¹, moving the atoms mostly along a, with 65% of its kinetic energy on Se (33% on Se4 and 17% on Se1), 18% on Cu and 12% on Al. Under 40 cm⁻¹ the fit can be off by tens of cm⁻¹, and can hide a weak instability. A mode can be low because its atoms are heavy, so these shares needn't show which atom is held most loosely.", "A separate calculation of its harmonic spectrum, by frozen waves, found no imaginary mode at its own wavevectors."]}, "run_times": {"this_property": ["Drawing of randomly displaced supercells: 1 s on 4 vCPUs (AMD EPYC).", "r²SCAN single point, 132 runs: from 8 s (42 atoms, 2×2×2 k-mesh) to 68 s (70 atoms, 6 k-points) on 16 vCPUs, summing to 46 min.", "r²SCAN single point, 14 runs (42 atoms): from 28 s (4 k-points) to 45 s (6 k-points) on 4 vCPUs (Intel Xeon), summing to 7.9 min.", "r²SCAN DFPT permittivity and Born charges with their ground state (14 atoms, 60 k-points, further k-points of its own for the field's response): 64 s on 16 vCPUs (AMD EPYC).", "phono3py and FourPhonon, phonon Boltzmann transport with three-phonon scattering and randomly sampled four-phonon processes, after a fit of force constants to given forces (14 atoms, 490 three-phonon q-points): 8.9 min on 16 vCPUs (AMD EPYC).", "Together these used 15 vCPU-hours."]}}